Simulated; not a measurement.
{"property": "migration barrier, by several methods", "host": "GaAs", "host_structure": "zinc-blende", "defect": "interstitial Al", "charge": 1, "unpaired_electrons": 0, "definition": "The highest point of the lowest path that was found on which the guest can travel without end in at least one direction, counted from the defect's lowest form (a form is a relaxed local minimum), at a fixed charge and spin. As for diffusion in equilibrium, the path needn't pass through that form, though a guest that starts there has to get out of it first. The guest may take a host atom's site while that atom stays beside it (within 3.3 Å for the lowest form, unless the path has a lower one, and about 4.7 Å on the way, or 0.3 Å more in the larger cell). It leaves out the energy to form the defect, and any trapping at others. That path is r²SCAN's, for travel in all three dimensions. A rough first look in r²SCAN tried the charges +3 and +1. This one was taken as the lowest of those over part of the gap. It needn't be the stable one at a given Fermi level.", "in_every_method": "The structures are r²SCAN's, in fixed supercells on the host's r²SCAN lattice, and the other methods' values are at those. A method shares the doubts of those that it builds on. There is no zero-point, thermal or spin–orbit term, and the two functionals have no added dispersion term. The values are for supercells with no spin polarisation, and a state with opposite moments on two parts of the defect can be lower. A charged cell has a uniform background, and no correction, which would nearly cancel in a barrier.", "check_against_measurements": "The measured barriers were of guests and vacancies, mostly in silicon, all under 2.1 eV, and none of a halogen. RPA+ and CCSD(T) came no nearer than r²SCAN. The search can miss a lower form or path, which no later method would mend, and a measured barrier can include trapping or be along a harder direction.", "methods": [{"method": "r²SCAN", "program": "dft", "how": "Plane-wave PAW DFT, on the host's r²SCAN lattice, with the supercell fixed and all atoms free. Forms were relaxed from many starts and joined by climbing-image elastic bands, in r²SCAN at 420 eV, in 64 sites with 2×2×2 k-points. The search then went on from its low forms and hops in 216 sites with one mean-value k-point. In all it took 97 relaxations and 60 bands in r²SCAN. r²SCAN's barrier is from single points on the deciding structures, at 520 eV with 2×2×2 k-points. Those runs were made earlier, and aren't among the times below.", "known_error": "It missed 20 measured barriers in covalent semiconductors by 0.11 eV on average (at worst 0.75 too low).", "barrier_eV": 1.45}, {"method": "HSE06", "program": "dft", "how": "r²SCAN's value, plus the change from r²SCAN to HSE06 in self-consistent single points, in 64 sites at 520 eV with 2×2×2 k-points.", "known_error": "It missed 20 measured barriers in covalent semiconductors by 0.14 eV on average (at worst 0.76 too low).", "barrier_eV": 1.45}, {"method": "RPA+ on r²SCAN's orbitals", "program": "dft", "how": "r²SCAN's value, plus the change from r²SCAN to exact exchange with random-phase correlation and a local short-range correction, evaluated once on r²SCAN's orbitals. That is for the whole cell of 64 sites at 500 eV, without the cores' correlation, at the one k-point (½, ½, 0).", "known_error": "It missed 19 measured barriers in covalent semiconductors by 0.11 eV on average (at worst 0.78 too low). Another k-point moved its change by up to 0.24 eV in a test with a small gap, and by 0.03 or less in four others.", "barrier_eV": 1.42, "each_run_with_its_scf": ["36.6 minutes on 32 vCPUs, with 25 GiB", "32.0 minutes on 32 vCPUs, with 25 GiB"]}, {"method": "RPA+ on HSE06's orbitals", "program": "dft", "how": "HSE06's value, plus the change from HSE06 to exact exchange with random-phase correlation and a local short-range correction, evaluated once on HSE06's orbitals. That is for the whole cell of 64 sites at 500 eV, without the cores' correlation, at the one k-point (½, ½, 0).", "known_error": "It missed 20 measured barriers in covalent semiconductors by 0.11 eV on average (at worst 0.77 too low). Other k-points moved its change by up to 0.05 eV in five hops in Si and Ge.", "barrier_eV": 1.43, "each_run_with_its_scf": ["39.1 minutes on 32 vCPUs, with 32 GiB", "41.9 minutes on 32 vCPUs, with 32 GiB"]}, {"method": "CCSD(T) embedded in RPA+", "program": "dft", "how": "The value in RPA+ on HSE06's orbitals, plus the change when coupled cluster with singles, doubles and perturbative triples replaces it for a region around the defect, in the same cell and at the same k-point. It keeps about 8 to 11 virtual natural orbitals for each occupied one, with an MP2 correction for more. The rest of the crystal stays in RPA+.", "known_error": "It missed 20 measured barriers in covalent semiconductors by 0.11 eV on average (at worst 0.73 too low). A larger region or more virtual orbitals moved it by up to 0.03 eV in five simple closed-shell hops.", "why_null": "It wasn't run, since a region of whole shells, with all the nearest neighbours of the atoms that change, would have over about 48 occupied orbitals, the limit that was set for these machines' memory.", "barrier_eV": null}], "structures": {"about": "r²SCAN's places in the smaller cell, in Å, of the atoms near the change, at the minimum and then at the saddle, where like atoms are paired by nearness. The saddle needn't lie beside the minimum, so the arrows needn't show a single hop, and an atom's periodic image may be nearer to the guest than the place that is shown.", "unit_cell_ang": [[5.667, 0.0, 0.0], [0.0, 5.667, 0.0], [0.0, 0.0, 5.667]], "supercell_ang": [[0.0, -11.334, 0.0], [-11.334, 0.0, 0.0], [0.0, 0.0, -11.334]], "atoms": ["Al 0.00 0.00 0.00 → -0.80 -0.89 0.80", "Ga 1.50 -1.49 -1.52 → 0.57 0.48 -0.57", "As 1.47 1.43 -1.47 → 1.90 1.81 -1.90", "As -1.40 1.40 1.39 → -1.46 1.40 1.46", "Ga 2.99 0.09 -2.98 → 3.00 -0.07 -3.01", "Ga 0.03 2.82 -2.89 → 0.01 2.92 -3.01", "Ga 2.89 2.82 -0.03 → 3.00 2.92 -0.02", "As 1.47 -1.46 1.43 → 1.49 -1.55 1.46", "As -1.43 -1.46 -1.47 → -1.46 -1.55 -1.49", "Ga -0.09 -2.98 -2.98 → 0.07 -2.90 -2.88", "Ga 2.97 -2.97 0.07 → 2.87 -2.90 -0.07", "As 1.46 -1.45 -4.33 → 1.46 -1.46 -4.29", "As 4.33 -1.45 -1.46 → 4.29 -1.46 -1.46", "As 1.46 -4.32 -1.46 → 1.46 -4.32 -1.46", "Ga -2.80 -0.04 2.79 → -2.88 -0.02 2.87", "Ga 0.03 -2.89 2.81 → 0.07 -2.96 2.87", "Ga -2.82 -2.89 -0.03 → -2.88 -2.96 -0.07"]}, "run_times": ["r²SCAN single point, in the DFT code, 2 runs (65 atoms): 33 to 37 s each on 16 vCPUs (AMD EPYC, Intel Xeon).", "HSE06 single point, in the DFT code, 2 runs (65 atoms): 198 s each on 16 vCPUs (AMD EPYC).", "RPA+ single point on r²SCAN's orbitals, in the DFT code, 2 runs (65 atoms): 1,922 to 2,198 s each on 32 vCPUs (AMD EPYC).", "RPA+ single point on HSE06's orbitals, in the DFT code, 2 runs (65 atoms): 2,347 to 2,514 s each on 32 vCPUs (AMD EPYC)."]}